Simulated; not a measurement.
{"series": "Ordered monolayers: R = undec-10-enyl; R–PO(OH)₂ → RPO₃H* + ½ H₂", "what_changes": "the face", "about": "These values are gathered from the members' own records, and the series may have further members that aren't given here. A pair of members is compared in the methods that have both. The methods disagree on it if two put it in opposite orders, each by more than any stated margin, and it's otherwise too close to tell if one is within that margin. Signs are counted likewise. A percentage is null where the mean size is within the margin. Agreement between methods doesn't show that they're right.", "quantities": [{"quantity": "the energy of the equation, per molecule, in eV", "methods_and_checks": ["Plane-wave PAW DFT in VASP 6.6.1, at 0 K with no vibrations. rev-vdW-DF2 relaxed the structures, and r²SCAN+rVV10, optB88-vdW and BEEF-vdW are single points on those. Each member's value is that of its density nearest to close packing, of up to three, leaving out any so crowded that a sparser layer is over 0.1 eV lower per molecule and lower even per area, and if possible any with an unbound molecule. Its note gives that density, which also moves its values. These calculations missed our marks against measured monolayers, as their changes of work function are off by 69 to 87%, mostly too negative, and their energies are unchecked. A second, harder search of 55 random layers found a packing over 0.1 eV lower for 3 of them, by up to 0.3 eV (16%). It moved their changes of work function, which depend strongly on the packing, by about 0.14 eV (12%) on average, and by up to 1.6 eV."], "members": [{"member": "bare Ag(111)", "note": "At 4.63 molecules per nm².", "rev-vdW-DF2": -1.85, "r²SCAN+rVV10": -2.19, "optB88-vdW": -2.38, "BEEF-vdW": -1.23}, {"member": "bare Al(111)", "note": "At 4.84 molecules per nm². This slab is thin: in single points with six more planes, three layers bound 0.05 to 0.14 eV (3 to 4%) more weakly, and their changes of work function were up to 0.1 eV (8%) more negative.", "rev-vdW-DF2": -3.25, "r²SCAN+rVV10": -3.31, "optB88-vdW": -3.78, "BEEF-vdW": -2.69}, {"member": "bare Au(111)", "note": "At 4.58 molecules per nm².", "rev-vdW-DF2": -1.26, "r²SCAN+rVV10": -1.44, "optB88-vdW": -1.74, "BEEF-vdW": -0.63}, {"member": "bare Co(0001)", "note": "At 4.76 molecules per nm².", "rev-vdW-DF2": -2.52, "r²SCAN+rVV10": -2.66, "optB88-vdW": -2.97, "BEEF-vdW": -1.96}, {"member": "bare Cu(100)", "note": "At 4.51 molecules per nm².", "rev-vdW-DF2": -2.53, "r²SCAN+rVV10": -2.88, "optB88-vdW": -3.03, "BEEF-vdW": -1.93}, {"member": "bare Cu(111)", "note": "At 4.55 molecules per nm².", "rev-vdW-DF2": -2.12, "r²SCAN+rVV10": -2.43, "optB88-vdW": -2.63, "BEEF-vdW": -1.42}, {"member": "bare Ir(111)", "note": "At 4.49 molecules per nm². ", "rev-vdW-DF2": -2.06, "r²SCAN+rVV10": -2.36, "optB88-vdW": -2.5, "BEEF-vdW": -1.26}, {"member": "bare Mo(110)", "note": "At 4.77 molecules per nm².", "rev-vdW-DF2": -3.7, "r²SCAN+rVV10": -3.96, "optB88-vdW": -4.16, "BEEF-vdW": -2.99}, {"member": "bare Ni(111)", "note": "At 4.81 molecules per nm².", "rev-vdW-DF2": -2.28, "r²SCAN+rVV10": -2.68, "optB88-vdW": -2.77, "BEEF-vdW": -1.77}, {"member": "bare NiAl(110)", "note": "At 4.33 molecules per nm².", "rev-vdW-DF2": -3.15, "r²SCAN+rVV10": -3.19, "optB88-vdW": -3.69, "BEEF-vdW": -2.82}, {"member": "bare Pt(111)", "note": "At 5.00 molecules per nm². One of the face's Pt has moved by 0.8 Å under the layer, and the values include that change of the face.", "rev-vdW-DF2": -1.59, "r²SCAN+rVV10": -1.87, "optB88-vdW": -2.1, "BEEF-vdW": -0.8}, {"member": "bare Rh(111)", "note": "At 4.60 molecules per nm².", "rev-vdW-DF2": -2.25, "r²SCAN+rVV10": -2.54, "optB88-vdW": -2.72, "BEEF-vdW": -1.62}, {"member": "bare RuAl(110)", "note": "At 3.99 molecules per nm².", "rev-vdW-DF2": -2.71, "r²SCAN+rVV10": -2.86, "optB88-vdW": -3.22, "BEEF-vdW": -2.01}, {"member": "bare Ta(110)", "note": "At 4.35 molecules per nm².", "rev-vdW-DF2": -3.85, "r²SCAN+rVV10": -4.09, "optB88-vdW": -4.37, "BEEF-vdW": -3.39}, {"member": "bare TiN(100)", "note": "At 4.48 molecules per nm².", "rev-vdW-DF2": -3.79, "r²SCAN+rVV10": -4.19, "optB88-vdW": -4.38, "BEEF-vdW": -3.04}, {"member": "bare W(110)", "note": "At 4.72 molecules per nm².", "rev-vdW-DF2": -3.7, "r²SCAN+rVV10": -3.95, "optB88-vdW": -4.14, "BEEF-vdW": -2.99}], "agreement": {"margin": 0.1, "all methods": {"on_each_member's_sign": {"agree": 16, "disagree": 0}, "on_each_pair's_order": {"agree": 107, "disagree": 1, "too_close_to_tell": 12}}, "r²SCAN+rVV10 against rev-vdW-DF2": {"on_each_member's_sign": {"agree": 16, "disagree": 0}, "on_each_pair's_order": {"agree": 110, "disagree": 0, "too_close_to_tell": 10}, "mean_difference": -0.249, "mean_absolute_difference_as_percent_of_the_mean_size": 9.4, "mean_absolute_difference_in_changes_between_members_as_percent_of_their_mean_size": 13.1}, "optB88-vdW against rev-vdW-DF2": {"on_each_member's_sign": {"agree": 16, "disagree": 0}, "on_each_pair's_order": {"agree": 111, "disagree": 0, "too_close_to_tell": 9}, "mean_difference": -0.498, "mean_absolute_difference_as_percent_of_the_mean_size": 18.7, "mean_absolute_difference_in_changes_between_members_as_percent_of_their_mean_size": 4.8}, "BEEF-vdW against rev-vdW-DF2": {"on_each_member's_sign": {"agree": 16, "disagree": 0}, "on_each_pair's_order": {"agree": 109, "disagree": 0, "too_close_to_tell": 11}, "mean_difference": 0.629, "mean_absolute_difference_as_percent_of_the_mean_size": 23.6, "mean_absolute_difference_in_changes_between_members_as_percent_of_their_mean_size": 14.7}}}, {"quantity": "the change of work function, in eV", "methods_and_checks": ["Plane-wave PAW DFT in VASP 6.6.1, at 0 K with no vibrations. rev-vdW-DF2 relaxed the structures, and r²SCAN+rVV10, optB88-vdW and BEEF-vdW are single points on those. Each member's value is that of its density nearest to close packing, of up to three, leaving out any so crowded that a sparser layer is over 0.1 eV lower per molecule and lower even per area, and if possible any with an unbound molecule. Its note gives that density, which also moves its values. These calculations missed our marks against measured monolayers, as their changes of work function are off by 69 to 87%, mostly too negative, and their energies are unchecked. A second, harder search of 55 random layers found a packing over 0.1 eV lower for 3 of them, by up to 0.3 eV (16%). It moved their changes of work function, which depend strongly on the packing, by about 0.14 eV (12%) on average, and by up to 1.6 eV."], "members": [{"member": "bare Ag(111)", "note": "At 4.63 molecules per nm².", "rev-vdW-DF2": -0.43, "r²SCAN+rVV10": -0.35, "optB88-vdW": -0.43, "BEEF-vdW": -0.21}, {"member": "bare Al(111)", "note": "At 4.84 molecules per nm². This slab is thin: in single points with six more planes, three layers bound 0.05 to 0.14 eV (3 to 4%) more weakly, and their changes of work function were up to 0.1 eV (8%) more negative.", "rev-vdW-DF2": -1.74, "r²SCAN+rVV10": -1.85, "optB88-vdW": -1.7, "BEEF-vdW": -1.67}, {"member": "bare Au(111)", "note": "At 4.58 molecules per nm².", "rev-vdW-DF2": -0.85, "r²SCAN+rVV10": -0.67, "optB88-vdW": -0.8, "BEEF-vdW": -0.59}, {"member": "bare Co(0001)", "note": "At 4.76 molecules per nm².", "rev-vdW-DF2": -1.34, "r²SCAN+rVV10": -1.34, "optB88-vdW": -1.29, "BEEF-vdW": -1.15}, {"member": "bare Cu(100)", "note": "At 4.51 molecules per nm².", "rev-vdW-DF2": -0.59, "r²SCAN+rVV10": -0.59, "optB88-vdW": -0.57, "BEEF-vdW": -0.41}, {"member": "bare Cu(111)", "note": "At 4.55 molecules per nm².", "rev-vdW-DF2": -0.68, "r²SCAN+rVV10": -0.72, "optB88-vdW": -0.62, "BEEF-vdW": -0.51}, {"member": "bare Ir(111)", "note": "At 4.49 molecules per nm². ", "rev-vdW-DF2": -2.37, "r²SCAN+rVV10": -2.33, "optB88-vdW": -2.32, "BEEF-vdW": -2.18}, {"member": "bare Mo(110)", "note": "At 4.77 molecules per nm².", "rev-vdW-DF2": -2.38, "r²SCAN+rVV10": -2.43, "optB88-vdW": -2.35, "BEEF-vdW": -2.2}, {"member": "bare Ni(111)", "note": "At 4.81 molecules per nm².", "rev-vdW-DF2": -0.93, "r²SCAN+rVV10": -0.81, "optB88-vdW": -0.89, "BEEF-vdW": -0.74}, {"member": "bare NiAl(110)", "note": "At 4.33 molecules per nm².", "rev-vdW-DF2": -1.61, "r²SCAN+rVV10": -1.72, "optB88-vdW": -1.6, "BEEF-vdW": -1.57}, {"member": "bare Pt(111)", "note": "At 5.00 molecules per nm². One of the face's Pt has moved by 0.8 Å under the layer, and the values include that change of the face.", "rev-vdW-DF2": -1.93, "r²SCAN+rVV10": -1.86, "optB88-vdW": -1.88, "BEEF-vdW": -1.72}, {"member": "bare Rh(111)", "note": "At 4.60 molecules per nm².", "rev-vdW-DF2": -1.54, "r²SCAN+rVV10": -1.44, "optB88-vdW": -1.5, "BEEF-vdW": -1.31}, {"member": "bare RuAl(110)", "note": "At 3.99 molecules per nm².", "rev-vdW-DF2": -0.82, "r²SCAN+rVV10": -0.82, "optB88-vdW": -0.79, "BEEF-vdW": -0.72}, {"member": "bare Ta(110)", "note": "At 4.35 molecules per nm².", "rev-vdW-DF2": -2.22, "r²SCAN+rVV10": -2.41, "optB88-vdW": -2.19, "BEEF-vdW": -2.14}, {"member": "bare TiN(100)", "note": "At 4.48 molecules per nm².", "rev-vdW-DF2": 0.7, "r²SCAN+rVV10": 0.86, "optB88-vdW": 0.74, "BEEF-vdW": 0.83}, {"member": "bare W(110)", "note": "At 4.72 molecules per nm².", "rev-vdW-DF2": -2.77, "r²SCAN+rVV10": -2.85, "optB88-vdW": -2.74, "BEEF-vdW": -2.64}], "agreement": {"margin": 0.3, "all methods": {"on_each_member's_sign": {"agree": 15, "disagree": 0, "too_close_to_tell": 1}, "on_each_pair's_order": {"agree": 97, "disagree": 0, "too_close_to_tell": 23}}, "r²SCAN+rVV10 against rev-vdW-DF2": {"on_each_member's_sign": {"agree": 16, "disagree": 0}, "on_each_pair's_order": {"agree": 97, "disagree": 0, "too_close_to_tell": 23}, "mean_difference": 0.0106, "mean_absolute_difference_as_percent_of_the_mean_size": 5.8, "mean_absolute_difference_in_changes_between_members_as_percent_of_their_mean_size": 11.8}, "optB88-vdW against rev-vdW-DF2": {"on_each_member's_sign": {"agree": 16, "disagree": 0}, "on_each_pair's_order": {"agree": 98, "disagree": 0, "too_close_to_tell": 22}, "mean_difference": 0.0356, "mean_absolute_difference_as_percent_of_the_mean_size": 2.5, "mean_absolute_difference_in_changes_between_members_as_percent_of_their_mean_size": 1.7}, "BEEF-vdW against rev-vdW-DF2": {"on_each_member's_sign": {"agree": 15, "disagree": 0, "too_close_to_tell": 1}, "on_each_pair's_order": {"agree": 98, "disagree": 0, "too_close_to_tell": 22}, "mean_difference": 0.161, "mean_absolute_difference_as_percent_of_the_mean_size": 11.2, "mean_absolute_difference_in_changes_between_members_as_percent_of_their_mean_size": 6.9}}}]}